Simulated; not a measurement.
{"title": "Zn dissolved in TaB₂", "series": ["Guests in TaB₂, between the sites", "Guests in TaB₂, on the B site", "Guests in TaB₂, on the Ta site", "Zn in conducting borides, oxides and phosphides, between the sites", "Zn in conducting borides, oxides and phosphides, on a metal's site", "Zn in conducting borides, oxides and phosphides, on a non-metal's site"], "method": "Plane-wave PAW DFT in our DFT code, in a neutral periodic cell of the ideal crystal, of fixed size, at 0 K, with no zero-point energy or spin–orbit coupling. The learned potential PET-OMat-S 1.0 proposed starting structures, and gives none of the values. r²SCAN relaxed them with quicker settings: a 2×2×2 k-mesh, a smearing of 0.2 eV, coarser grids, larger cores for a host's late metals, and plane waves that fade out around 390 eV. r²SCAN's energies are single points at those structures, on a 6×6×5 mesh (interpolated from a coarser one) with that cutoff at 390 eV and a search for lower electronic and magnetic states, and are extrapolated from a smearing of 0.1 eV to none. PBEsol, RPBE and optB86b-vdW gave single points on the coarse mesh, with spin only where r²SCAN has moments and with those structures stretched to each one's own lattice, and take r²SCAN's correction for the mesh. Tantalum has 13 valence electrons.", "definitions": "A solution energy is that of putting one guest atom in the crystal, and is positive where that costs energy. The guest comes from hexagonal close-packed Zn. A removed host atom joins its own pure element (body-centred cubic Ta; α-rhombohedral B), so energies for different sites aren't for one equilibrium. A relaxation volume is by how much the defect would swell the crystal at a fixed shape (which the bulk modulus also assumes), from the cell's pressure. The strain energy is roughly what that swelling would take off the solution energy, and hasn't been taken off.", "known_errors": "These solution energies haven't been checked against measurements. In tests, a final mesh 1.6 times as dense moved 9 solution energies by 0.03 eV on average (0.9% of their size, and 0.06 eV at most). Cells of twice the size moved 15 solution energies by 0.05 eV on average (1.4% of their size, and 0.19 eV at most). VASP in our DFT code's place moved 9 solution energies by 0.01 eV on average (0.3% of their size, and 0.03 eV at most).", "host": {"name": "TaB₂", "structure": "AlB₂ type", "space_group": "P6/mmm (191)", "r²SCAN lattice constants, Å": [3.09, 3.09, 3.304], "r²SCAN bulk modulus, GPa": 315, "supercell": "192 sites, at least 12.36 Å from their images", "formation energy, eV per atom": {"r²SCAN": -0.68, "PBEsol": -0.71, "RPBE": -0.63, "optB86b-vdW": -0.66}, "r²SCAN mean Bader charges, e": {"Ta": 1.53, "B": -0.76}}, "sites": {"on the Ta site": {"solution energy, eV": {"against pure Ta": {"r²SCAN": 2.7, "PBEsol": 2.9, "RPBE": 2.63, "optB86b-vdW": 2.71}}, "agreement": "r²SCAN, PBEsol, RPBE and optB86b-vdW put it from 2.63 to 2.90 eV, a spread of 10% of r²SCAN's value.", "in r²SCAN": {"guest's nearest atoms' distances, Å": {"B": [2.42, 2.42, 2.42, 2.42, 2.42, 2.42, 2.43, 2.43, 2.43, 2.43, 2.43, 2.43], "Ta": [3.08, 3.08, 3.09, 3.09, 3.09, 3.09]}, "guest's Bader charge, e": 1.02, "guest's Bader volume, Å³": 8.6, "guest's moment, μB": 0.0, "relaxation volume, Å³": -0.4, "those distances in the perfect crystal, Å": {"B": [2.43, 2.43, 2.43, 2.43, 2.43, 2.43, 2.43, 2.43, 2.43, 2.43, 2.43, 2.43], "Ta": [3.09, 3.09, 3.09, 3.09, 3.09, 3.09]}, "guest's distance from the site, Å": 0.01, "largest move of a host atom, Å": 0.05, "strain energy of the fixed cell, eV": 0.0, "atoms around the guest (x y z from it, Å)": "B -1.53 -0.88 1.66; B -1.53 -0.88 -1.66; B 0.01 -1.77 1.65; B 0.01 -1.77 -1.66; B -1.53 0.89 -1.66; B -1.53 0.89 1.66; B 0.01 1.77 1.65; B 0.01 1.77 -1.65; B 1.54 -0.88 1.66; B 1.54 -0.88 -1.66; B 1.54 0.89 1.65; B 1.54 0.89 -1.66; Ta -3.08 0.00 0.00; Ta -1.54 -2.67 0.00; Ta 1.55 -2.67 0.00; Ta -1.54 2.67 0.00; Ta 3.09 0.00 0.00; Ta 1.55 2.67 0.00; Ta 0.01 0.00 3.35; Ta 0.01 0.00 -3.35"}}, "on the B site": {"solution energy, eV": {"against pure B": {"r²SCAN": 2.65, "PBEsol": 2.74, "RPBE": 2.82, "optB86b-vdW": 2.74}}, "agreement": "r²SCAN, PBEsol, RPBE and optB86b-vdW put it from 2.65 to 2.82 eV, a spread of 6% of r²SCAN's value.", "in r²SCAN": {"guest's nearest atoms' distances, Å": {"B": [1.95, 1.95, 1.96]}, "guest's Bader charge, e": -0.52, "guest's Bader volume, Å³": 10.9, "guest's moment, μB": 0.0, "relaxation volume, Å³": 9.6, "those distances in the perfect crystal, Å": {"B": [1.78, 1.78, 1.78]}, "guest's distance from the site, Å": 0.0, "largest move of a host atom, Å": 0.17, "strain energy of the fixed cell, eV": 0.05, "atoms around the guest (x y z from it, Å)": "B 1.69 0.97 0.00; B -1.69 0.97 0.00; B 0.00 -1.96 0.00; Ta -1.61 -0.93 -1.74; Ta -1.61 -0.93 1.74; Ta 1.61 -0.93 1.74; Ta 1.61 -0.93 -1.74; Ta 0.00 1.86 1.74; Ta 0.00 1.86 -1.74; B 1.56 2.70 0.00; B -1.56 2.70 0.00; B 1.56 -2.70 0.00; B -1.56 -2.70 0.00; B 3.12 0.00 0.00; B -3.12 0.00 0.00; B 0.00 0.00 3.29; B 0.00 0.00 -3.29"}}, "added, as an interstitial": {"solution energy, eV": {"r²SCAN": 7.41, "PBEsol": 7.58, "RPBE": 7.3, "optB86b-vdW": 7.35}, "agreement": "r²SCAN, PBEsol, RPBE and optB86b-vdW put it from 7.30 to 7.58 eV, a spread of 4% of r²SCAN's value.", "in r²SCAN": {"form": "The guest is on a site of B, 0.06 Å from its centre. Empty or shared site: B (1.7 Å from the guest). An atom of B (2.0 Å from the guest) lies off the sites, 1.55 Å from an atom of B. An atom of B (2.0 Å from the guest) lies off the sites, 1.55 Å from an atom of B.", "guest's nearest atoms' distances, Å": {"B": [1.97, 1.97, 2.02, 2.02]}, "guest's moment, μB": 0.0, "relaxation volume, Å³": 20.8, "atoms around the guest (x y z from it, Å)": "B 1.68 1.02 0.00; B -1.68 1.02 0.00; B 0.00 -1.86 0.78; B 0.00 -1.86 -0.78; Ta 0.00 1.92 1.73; Ta 0.00 1.92 -1.73; Ta -1.63 -0.83 -1.88; Ta -1.63 -0.83 1.88; Ta 1.63 -0.83 -1.88; Ta 1.63 -0.83 1.88; B 1.41 -2.57 0.00; B -1.41 -2.57 0.00; B 3.10 0.05 0.00; B -3.10 0.05 0.00; B 1.56 2.75 0.00; B -1.56 2.75 0.00; B 0.00 0.07 -3.34; B 0.00 0.07 3.34; B 3.03 -1.72 0.00; B -3.03 -1.72 0.00", "strain energy of the fixed cell, eV": 0.24}}}, "notes_on_the_results": {"doubts": ["In r²SCAN this ideal crystal would gain by forming vacancies at any chemical potentials, so a real one probably differs from it, and nothing is given for an equilibrium."]}, "run_times": ["r²SCAN relaxation of the perfect supercell, in our DFT code (192 atoms): 106 s on 16 vCPUs (AMD EPYC).", "r²SCAN single points at the full cutoff, on the fine mesh with a search for lower electronic states, and on the coarse mesh, in our DFT code (192 atoms): 793 s on 16 vCPUs (AMD EPYC).", "single points in PBEsol, RPBE, optB86b-vdW, in our DFT code (192 atoms): 202 s on 8 vCPUs (AMD EPYC).", "relaxations of a reference crystal or molecule in each functional, in our DFT code, 8 runs (1 to 36 atoms): 5 to 49 s each on 8 vCPUs (AMD EPYC).", "a search for single sites' forms with the learned potential PET-OMat-S 1.0, which only proposes structures, 2 runs (192 atoms): 93 to 97 s each on 4 vCPUs (AMD EPYC).", "r²SCAN relaxations of one site, in our DFT code, 2 runs (192 atoms): 124 to 152 s each on 8 vCPUs (AMD EPYC 9755).", "r²SCAN single points at the full cutoff, on the fine mesh with a search for lower electronic states, and on the coarse mesh, in our DFT code, 6 runs (192 to 193 atoms): 32 to 45 s each on one H100.", "single points in PBEsol, RPBE, optB86b-vdW, in our DFT code, 3 runs (192 to 193 atoms): 21 to 25 s each on one H100.", "a search for forms and paths with the learned potential PET-OMat-S 1.0, which only proposes structures (193 atoms): 2,305 s on 8 vCPUs (Intel Xeon).", "a stretch of the search for the lowest path, which is many r²SCAN relaxations and elastic bands, in our DFT code, 3 runs (193 atoms): 228 to 2,728 s each on one H100.", "a search for forms and paths with the learned potential PET-MAD-S 1.6, which only proposes structures (193 atoms): 5,870 s on 8 vCPUs (Intel Xeon)."]}